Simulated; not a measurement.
{"material": "I4/mmm Pt₂Si(100) on F-43m TaRuSb(100)", "family": "metals on semiconductors and insulators", "design": {"substrate": "TaRuSb", "film": "Pt2Si", "fit": 1}, "method": "One abrupt interface between two stoichiometric slabs in vacuum, at 0 K, with the film strained to the substrate. Indices are on the axes of each space group's standard setting. Each crystal was relaxed beforehand in r²SCAN+rVV10 in VASP. The learned potential PET-MAD ranked its faces and endings, and with D3 chose the arrangement, and but for magnetic metals and some other magnets set the film's thinning and inner displacements and each slab's far face, which DFT holds as they are. r²SCAN+rVV10 in our DFT code (PAW, 480 eV, dipole correction) relaxed up to 6 Å on each side of the interface, and the same atoms of each slab alone, for up to three pairs of endings. The values are those of the pair with the highest work of separation less the cost of its two cuts, which is the potential's less what the bare slabs gain in DFT. Band edges are those of the unstrained bulk crystals in HSE06, plus any spin–orbit shift from r²SCAN in VASP, lined up by the atoms' potentials in each slab's middle, and followed to the interface along any field there.", "check_against_measurements": {"summary": "The barriers were compared with published measurements on 249 pairs, whatever face was measured and with a pair's two barriers related by its measured gap, and were 0.45 eV off for electrons and 0.53 for holes (root mean square), with the largest misses on wide gaps. Their differences between two substrates under one metal beat predicting none, though for electrons only narrowly without the gaps of over 5 eV, but those between two metals on one substrate didn't: they were 0.44 eV off against 0.38, though 70% of those measured at 0.2 eV or more had the right sign. The works were compared with those of 62 pairs, mostly from liquid drops on ceramics or glass and then raised by 28% (the median by which the solid metals' calculated surface energies exceed their liquids' measured surface tensions), and were 0.76 J/m² too high on average, most of all on nitrides, SiC and diamond, and their differences were worse than predicting none (1.04 against 0.54 J/m²). The dipole is unchecked. Where two metals' barriers were calculated to differ by 0.65 eV or more, the measured difference was typically a third of that, so a ranking of metals is the calculation's, and may not hold in real contacts. The 25 electron barriers that were calculated at 0.6 eV or less, with 1.5 eV or more for holes, were 0.5 eV too low on average. About a fifth of the library was added after this comparison: most of its magnets, ordered alloys and semimetals, every crystal of over 24 atoms, and those with Pr, Nd or a noble gas. Eleven electron barriers with those metals, seven of them Cr's, were then 0.77 eV off, or 0.43 without Cr on BN, which was 2.2 eV too low. Three more were stopped unfinished.", "properties": {"electron barrier": {"bar": "missed, with an error in a change of substrate of 0.63 eV, against a bar of 0.40 and 1.31 for predicting no change", "least_change_taken_as_resolved": "0.65 eV"}, "hole barrier": {"bar": "missed, with an error in a change of substrate of 0.80 eV, against a bar of 0.40 and 1.71 for predicting no change", "least_change_taken_as_resolved": "0.8 eV"}}, "failed": {"a barrier's change between two metals on one substrate": "an error of 0.44 eV, against a bar of 0.40 and 0.38 for predicting no change", "work of separation": "an error in a change of 1.04 J/m², against a bar of 0.45 and 0.54 for predicting no change"}}, "known_limit": "Against measurements of liquid metals on crystals with a gap, this method's works of separation did worse than predicting no change. They are those of ideal, clean faces, and can be many times the measured ones, above all on diamond, SiC and nitrides. Our DFT code often warns that a k-mesh, which is shifted off Γ, lacks the crystal's symmetry. For 107 bulk crystals with that warning, the HSE06 gaps were within 0.1 eV of VASP's. Its effect on the slabs is untested.", "warnings": ["Nothing tests how far the two crystals would react in time, or whether this interface could be grown. Other faces, endings or oxygen contents can give very different values."], "caution": "Some of these results are doubtful; see the notes after them.", "substrate": {"formula": "TaRuSb", "space_group": "F-43m", "lattice_lengths_A": [6.141, 6.141, 6.141], "face": "(100)", "cells_in_the_ending": 2, "outer_planes_before_relaxing": "Ru, Ta₂Sb₂ at 1.5 Å", "on_the_relaxed_bare_face": "each element's outermost atom lies at a depth of 0.0 Å for Ru, 1.0 Å for Sb and 1.3 Å for Ta", "hse06_gap_eV": 1.25, "r2scan_rvv10_gap_without_spin_orbit_coupling_eV": 0.86, "spin_orbit_coupling_included": true, "bare_ionisation_energy_eV": 4.63, "bare_electron_affinity_eV": 3.39}, "film": {"formula": "Pt2Si", "space_group": "I4/mmm", "lattice_lengths_A": [3.938, 3.938, 5.954], "face": "(100)", "cells_in_the_ending": 1, "outer_planes_before_relaxing": "Pt₂Si, Pt₂Si at 2.0 Å", "on_the_relaxed_bare_face": "each element's outermost atom lies at a depth of 0.0 Å for Si and 0.1 Å for Pt", "note": "The lattice lengths are the unstrained crystal's, and the bare levels the strained film's.", "bare_work_function_eV": 5.41}, "fit": "3 cells of Pt₂Si(100) on 4 of TaRuSb(100), with [001] along [001], in 75.4 Å² and 150 atoms; the film is strained by +4.0% and +3.1% in the plane and −4.6% along its normal", "values": {"electron_barrier_eV": 0.44, "hole_barrier_eV": 0.81, "work_of_separation_J_per_m2": 2.77, "shortest_distance_across_A": 2.49, "interface_dipole_eV": 1.59}, "standard_errors": {}, "definitions": {"electron_barrier_eV": "The substrate's conduction edge less the Fermi level.", "hole_barrier_eV": "The Fermi level less the substrate's valence edge.", "work_of_separation_J_per_m2": "The energy to part the interface into two relaxed slabs, with the film still strained.", "shortest_distance_across_A": "The shortest distance between an atom of the substrate and one of the film.", "interface_dipole_eV": "How far joining raises the film's levels against the substrate's, from where a common vacuum level puts them."}, "search": ["the learned potential PET-MAD, with D3's dispersion, relaxed 32 placings, and has a work of separation of 2.77 J/m² for this one", "TaRuSb(100) is made neutral by a partly filled outer plane, and ends, before relaxing and in 2 cells of its face, in Ru, Ta₂Sb₂ at 1.5 Å", "Pt₂Si ends, before relaxing and in one cell of its face, in Pt₂Si, Pt₂Si at 2.0 Å"], "other_endings": [], "bonding": "shortest distance across 2.49 Å (Si–Ru, the film's atom first); contacts within 1.17 times their covalent radii and 0.7 Å of both atoms' shortest: Si–Ru 2.7 per nm² at 2.49–2.57 Å, Pt–Ta 8.0 per nm² at 2.60–3.36 Å, Pt–Sb 4.0 per nm² at 2.60–3.08 Å, Pt–Ru 10.6 per nm² at 2.67–3.22 Å, Si–Ta 4.0 per nm² at 2.68–3.10 Å, Si–Sb 2.7 per nm² at 2.75–2.88 Å", "structure": {"cell_A": [[4.342, 4.342, 0.0], [-8.684, 8.684, 0.0], [0.0, 0.0, 48.0]], "symbols": "Ru Ta Sb Ta Sb Ru Ru Ta Sb Ta Sb Ru Ru Ta Sb Ta Sb Ru Ru Ta Sb Ta Sb Ru Ru Ta Sb Ta Sb Ru Ru Ta Sb Ta Sb Ru Ru Ta Sb Ta Sb Ru Ru Ta Sb Ta Sb Ru Ru Ta Sb Ta Sb Ru Ru Ta Sb Ta Sb Ru Ru Ta Sb Ta Sb Ru Ru Ta Sb Ta Sb Ru Ru Ta Sb Ta Sb Ru Ru Ta Sb Ta Sb Ru Ru Ta Sb Ta Sb Ru Ru Ta Sb Ta Sb Ru Pt Pt Si Pt Pt Si Pt Pt Si Pt Pt Si Pt Pt Si Pt Pt Si Pt Pt Si Pt Pt Si Pt Pt Si Pt Pt Si Pt Pt Si Pt Pt Si Pt Pt Si Pt Pt Si Pt Pt Si Pt Pt Si Pt Pt Si Pt Pt Si", "substrate_atoms": 96, "positions_from_the_learned_potential_A": [[0.0, 6.51, 6.77], [-2.03, 6.51, 8.11], [-0.0, 4.07, 7.78], [2.03, 6.51, 8.11], [-0.0, 0.27, 7.78], [-2.17, 4.34, 9.53], [2.17, 4.34, 9.53], [-0.0, 0.02, 11.02], [2.17, 6.51, 11.08], [-0.0, 4.33, 11.02], [-6.51, 10.85, 11.08], [-0.0, 6.51, 12.57], [0.0, 2.17, 12.57], [-2.17, 6.51, 14.11], [0.0, 4.34, 14.11], [-2.17, 2.17, 14.11], [0.0, 0.0, 14.11], [-2.17, 4.34, 15.64], [2.17, 4.34, 15.64], [0.0, 0.0, 17.18], [-2.17, 2.17, 17.18], [0.0, 4.34, 17.18], [2.17, 2.17, 17.18], [0.0, 6.51, 18.72], [0.0, 2.17, 18.72], [2.17, 2.17, 20.25], [0.0, 4.34, 20.25], [-2.17, 2.17, 20.25], [0.0, 0.0, 20.25], [-2.17, 4.34, 21.79], [2.17, 4.34, 21.79], [0.0, 0.0, 23.32], [-2.17, 2.17, 23.32], [0.0, 4.34, 23.32], [2.17, 2.17, 23.32], [0.0, 6.51, 24.86], [0.0, 2.17, 24.86], [-6.5, 10.86, 26.38], [0.02, 4.34, 26.39], [-2.17, 2.18, 26.38], [-8.66, 8.69, 26.38], [-2.2, 4.3, 27.84], [2.21, 4.36, 27.92], [-0.01, 0.07, 29.44], [-2.19, 2.21, 29.49], [-0.02, 4.45, 29.46], [2.15, 2.17, 29.39], [0.02, 2.35, 30.87], [-4.34, 10.85, 6.77], [-6.38, 10.86, 8.11], [-4.34, 8.41, 7.78], [-2.31, 10.86, 8.11], [-4.34, 4.61, 7.78], [-6.51, 8.68, 9.53], [-2.17, 8.68, 9.53], [-4.34, 4.36, 11.02], [-2.18, 10.85, 11.08], [-4.34, 8.67, 11.02], [-2.17, 6.51, 11.08], [-4.34, 10.86, 12.57], [-4.34, 6.51, 12.57], [2.17, 2.17, 14.11], [-4.34, 8.68, 14.11], [-6.51, 6.51, 14.11], [-4.34, 4.34, 14.11], [-6.51, 8.68, 15.64], [-2.17, 8.68, 15.64], [-4.34, 4.34, 17.18], [-6.51, 6.51, 17.18], [-4.34, 8.68, 17.18], [-2.17, 6.51, 17.18], [-4.34, 10.86, 18.72], [-4.34, 6.51, 18.72], [-2.17, 6.51, 20.25], [-4.34, 8.68, 20.25], [-6.51, 6.51, 20.25], [-4.34, 4.34, 20.25], [-6.51, 8.68, 21.79], [-2.17, 8.68, 21.79], [0.0, 8.68, 23.32], [-6.51, 6.51, 23.32], [-4.34, 8.68, 23.32], [-2.17, 6.51, 23.32], [-4.34, 10.86, 24.86], [-4.34, 6.51, 24.86], [-2.18, 6.51, 26.33], [-4.34, 8.68, 26.41], [-6.51, 6.51, 26.37], [-0.02, 8.68, 26.38], [-6.49, 8.7, 27.92], [-2.17, 8.72, 27.91], [0.03, 8.64, 29.49], [-6.41, 6.56, 29.4], [-4.26, 8.67, 29.6], [-2.1, 6.46, 29.28], [-4.13, 6.41, 30.9], [-3.76, 11.45, 41.17], [-6.18, 9.03, 41.16], [0.1, 0.83, 41.23], [1.24, 1.98, 39.36], [3.3, 4.03, 39.36], [-4.97, 10.24, 39.49], [-3.86, 11.34, 37.51], [-6.08, 9.13, 37.51], [0.1, 0.83, 37.52], [1.21, 2.06, 35.72], [3.37, 4.08, 35.6], [-5.0, 10.18, 35.61], [-4.02, 11.11, 33.7], [-6.53, 8.68, 34.29], [0.08, 0.98, 33.73], [2.0, 2.19, 32.72], [3.46, 4.26, 31.88], [-4.64, 10.65, 31.36], [2.03, 5.66, 41.17], [-0.39, 3.25, 41.16], [-2.8, 3.73, 41.23], [-1.66, 4.87, 39.36], [0.4, 6.93, 39.36], [0.82, 4.45, 39.49], [1.92, 5.56, 37.51], [-0.29, 3.35, 37.51], [-2.8, 3.73, 37.52], [-1.72, 4.83, 35.64], [0.43, 6.98, 35.63], [0.8, 4.51, 35.64], [1.93, 5.63, 33.75], [-0.35, 3.35, 33.79], [-2.84, 3.69, 33.61], [-1.66, 4.87, 31.88], [0.33, 6.93, 31.55], [0.92, 4.37, 32.0], [-0.87, 8.55, 41.17], [-3.28, 6.14, 41.16], [-5.69, 6.62, 41.23], [-4.55, 7.76, 39.36], [-2.49, 9.82, 39.36], [-2.07, 7.35, 39.49], [-0.97, 8.45, 37.51], [-3.18, 6.24, 37.51], [-5.69, 6.62, 37.52], [-4.49, 7.7, 35.7], [-2.42, 9.87, 35.6], [-2.04, 7.34, 35.63], [-0.9, 8.43, 33.72], [-3.24, 6.18, 33.77], [-5.63, 6.59, 33.62], [-4.51, 8.54, 32.53], [-2.26, 9.79, 31.76], [-2.16, 7.35, 31.99]], "relaxed_positions_A": [[0.0, 6.51, 6.77], [-2.03, 6.51, 8.11], [-0.0, 4.07, 7.78], [2.03, 6.51, 8.11], [-0.0, 0.27, 7.78], [-2.17, 4.34, 9.53], [2.17, 4.34, 9.53], [-0.0, 0.02, 11.02], [2.17, 6.51, 11.08], [-0.0, 4.33, 11.02], [-6.51, 10.85, 11.08], [0.0, 6.51, 12.57], [0.0, 2.17, 12.57], [-2.17, 6.51, 14.11], [0.0, 4.34, 14.11], [-2.17, 2.17, 14.11], [0.0, 0.0, 14.11], [-2.17, 4.34, 15.64], [2.17, 4.34, 15.64], [0.0, 0.0, 17.18], [-2.17, 2.17, 17.18], [0.0, 4.34, 17.18], [2.17, 2.17, 17.18], [0.0, 6.51, 18.72], [0.0, 2.17, 18.72], [2.17, 2.17, 20.25], [0.0, 4.34, 20.25], [-2.17, 2.17, 20.25], [0.0, 0.0, 20.25], [-2.17, 4.34, 21.79], [2.17, 4.34, 21.79], [0.0, 0.0, 23.32], [-2.17, 2.17, 23.32], [0.0, 4.34, 23.32], [2.17, 2.17, 23.32], [0.0, 6.51, 24.86], [0.0, 2.17, 24.86], [-6.5, 10.86, 26.39], [0.02, 4.33, 26.4], [-2.18, 2.16, 26.39], [-8.66, 8.69, 26.4], [-2.2, 4.29, 27.86], [2.2, 4.36, 27.95], [-0.03, 0.1, 29.52], [-2.2, 2.2, 29.51], [-0.02, 4.46, 29.52], [2.17, 2.15, 29.42], [0.02, 2.33, 30.87], [-4.34, 10.85, 6.77], [-6.38, 10.86, 8.11], [-4.34, 8.41, 7.78], [-2.31, 10.86, 8.11], [-4.34, 4.61, 7.78], [-6.51, 8.68, 9.53], [-2.17, 8.68, 9.53], [-4.34, 4.36, 11.02], [-2.18, 10.85, 11.08], [-4.34, 8.67, 11.02], [-2.17, 6.51, 11.08], [-4.34, 10.86, 12.57], [-4.34, 6.51, 12.57], [2.17, 2.17, 14.11], [-4.34, 8.68, 14.11], [-6.51, 6.51, 14.11], [-4.34, 4.34, 14.11], [-6.51, 8.68, 15.64], [-2.17, 8.68, 15.64], [-4.34, 4.34, 17.18], [-6.51, 6.51, 17.18], [-4.34, 8.68, 17.18], [-2.17, 6.51, 17.18], [-4.34, 10.86, 18.72], [-4.34, 6.51, 18.72], [-2.17, 6.51, 20.25], [-4.34, 8.68, 20.25], [-6.51, 6.51, 20.25], [-4.34, 4.34, 20.25], [-6.51, 8.68, 21.79], [-2.17, 8.68, 21.79], [0.0, 8.68, 23.32], [-6.51, 6.51, 23.32], [-4.34, 8.68, 23.32], [-2.17, 6.51, 23.32], [-4.34, 10.86, 24.86], [-4.34, 6.51, 24.86], [-2.18, 6.5, 26.35], [-4.34, 8.68, 26.42], [-6.51, 6.51, 26.39], [-0.03, 8.68, 26.39], [-6.49, 8.7, 27.96], [-2.18, 8.71, 27.93], [0.04, 8.67, 29.52], [-6.42, 6.56, 29.41], [-4.26, 8.65, 29.66], [-2.07, 6.46, 29.29], [-4.13, 6.43, 30.88], [-3.76, 11.48, 41.22], [-6.18, 9.07, 41.22], [0.1, 0.87, 41.29], [1.24, 2.01, 39.41], [3.3, 4.07, 39.41], [-4.97, 10.28, 39.54], [-3.86, 11.38, 37.57], [-6.08, 9.17, 37.57], [0.1, 0.87, 37.58], [1.18, 2.07, 35.75], [3.36, 4.09, 35.64], [-4.99, 10.21, 35.67], [-4.0, 11.18, 33.73], [-6.49, 8.74, 34.29], [0.05, 0.99, 33.8], [1.96, 2.17, 32.7], [3.42, 4.27, 31.95], [-4.62, 10.69, 31.41], [2.03, 5.69, 41.22], [-0.39, 3.28, 41.22], [-2.8, 3.76, 41.29], [-1.66, 4.9, 39.41], [0.4, 6.96, 39.41], [0.82, 4.49, 39.54], [1.92, 5.59, 37.57], [-0.29, 3.38, 37.57], [-2.8, 3.76, 37.58], [-1.72, 4.86, 35.67], [0.44, 7.02, 35.67], [0.82, 4.54, 35.7], [1.93, 5.68, 33.8], [-0.31, 3.41, 33.83], [-2.81, 3.76, 33.68], [-1.61, 4.9, 31.91], [0.35, 7.06, 31.62], [0.92, 4.44, 32.03], [-0.87, 8.59, 41.22], [-3.28, 6.17, 41.22], [-5.69, 6.66, 41.29], [-4.55, 7.8, 39.41], [-2.49, 9.86, 39.41], [-2.07, 7.38, 39.54], [-0.97, 8.48, 37.57], [-3.18, 6.27, 37.57], [-5.69, 6.66, 37.58], [-4.5, 7.72, 35.73], [-2.41, 9.9, 35.63], [-2.04, 7.37, 35.68], [-0.9, 8.47, 33.75], [-3.23, 6.24, 33.79], [-5.67, 6.6, 33.64], [-4.5, 8.53, 32.55], [-2.28, 9.78, 31.75], [-2.13, 7.37, 32.02]], "largest_force_eV_per_A": 0.057}, "notes_on_the_results": {"warnings": ["Alone, the slab of TaRuSb has states deep in its gap, as a face that isn't fully reconstructed does. Its bare levels, the dipole and the work may therefore be far from a real surface's, and so may the line-up where the crystals hardly bond."]}, "run_times": ["structure search with the learned potential PET-MAD and D3 (150 atoms): 230 s on 16 vCPUs (AMD EPYC).", "r²SCAN+rVV10 potentials and edges of a bulk crystal in our DFT code (3 atoms): 5 s on 16 vCPUs (AMD EPYC).", "HSE06 band edges of a bulk crystal in our DFT code (3 atoms): 8 s on 16 vCPUs (AMD EPYC).", "r²SCAN+rVV10 relaxation of a slab in our DFT code, 3 runs (54 to 150 atoms): 189 to 766 s each on 16 vCPUs (Intel Xeon).", "r²SCAN+rVV10 single point of a slab in our DFT code (150 atoms): 625 s on 60 vCPUs (Intel Xeon).", "r²SCAN+rVV10 single point of a slab in our DFT code, 2 runs (54 to 96 atoms): 98 to 678 s each on 16 vCPUs (Intel Xeon)."]}